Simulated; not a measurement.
{"reaction": "W(CH3)6 + HI → W(CH3)5I + CH4", "what": "Protolysis in the gas: the I of HI takes the place of CH3 on W, and that leaves with its H.", "about": "One reaction of two uncharged molecules in the gas. The first is a precursor for atomic layer or chemical vapour deposition, a fragment of one or the product of its earlier exchanges, and the other a co-reactant, etchant, by-product or radical that it may meet. Such reactions run where doses overlap, and are only analogues of those on a surface. The reaction was listed by rule, so the same pair may react faster in another way, and its molecules may never have been made. Each is taken as a monomer, though some, such as BH3 and many of Al's, dimerise. Formulas show which atoms are joined, and no multiple bonds.", "method": {"program": "PySCF 2.15.1, in Gaussian basis sets with density fitting. Elements beyond Kr have scalar-relativistic core potentials, and lighter ones no relativity.", "search": "The learned potential OrbMol-v2 searched each molecule's shapes, conformers and spins. It sought the path from random guesses with the bonds half made, and by drawing the free molecules together, and followed each saddle down on both sides. Isomers of one complex are taken to interconvert freely.", "structures": "The lowest few forms of each molecule and the lowest path's saddles were relaxed in ωB97X-D3(BJ), in def2-TZVP with def2-SVP on C and H. So were that path's intermediates, and the reactants' complex and the deepest one where the potential binds them by over 34 kJ/mol, in one whole spin. That functional also gave the harmonic vibrations (by finite differences), the dipoles, the Mayer bond orders and the Hirshfeld charges, whose free atoms are spherical, spin-restricted Hartree–Fock ones.", "energies": "Single points on those structures in def2-TZVPD, with no counterpoise correction. ωB97M-V is the main method, and each molecule has the spin that is lowest in it. Open shells are unrestricted, and so is a singlet saddle, pair's complex or molecule with a partly filled d shell, where ωB97X-D3(BJ) finds that lower. Those states were tested for stability only in that functional, from which the others start. The d⁰ molecules of Cr, Ru and Os were tested too, unless a doubt says otherwise, but are taken as open shells only where all four functionals prefer that by 8 kJ/mol or more, since exact exchange favours it. Other singlet molecules are restricted and untested. r²SCAN has no exact exchange, and usually puts barriers too low. Spin–orbit coupling is left out, but for the levels of free O, OH and halogen atoms, which are from separate first-order PBE0 runs in our DFT code.", "CCSD(T)": "On restricted Hartree–Fock orbitals with a frozen core, in def2-TZVPP, plus MP2's change on going to def2-QZVPP. It isn't extrapolated to a complete basis. Transition metals' outer s and p shells, and the d shells of Ga to Br and In to I, are correlated in these valence bases with no counterpoise correction, which overbinds their saddles and complexes (by up to 26 kJ/mol, or 39%, in a few tests in MP2).", "thermal_terms": "Ideal gases at 1 bar, of rigid rotors with unscaled harmonic vibrations, each in one conformer. The entropy of modes under about 100 cm⁻¹ is damped by Grimme's formula. All the methods share these terms.", "rates": "Transition-state theory from the free reactants over each saddle, with Eckart's tunnelling. That is in series with their meeting, as hard spheres 5 Å across, and with the products' parting, by detailed balance with such a meeting (or for a single product, with its falling apart at kT/h). They're forward rates, in the limit of high pressure, with any complex in a steady state. An error of 10 kJ/mol changes one eightfold at 300 °C. The shared entropies' error can be tenfold too, and isn't in the spread."}, "known_errors": ["Against measurements on small molecules, ωB97M-V missed three of our five marks. Its reaction enthalpies are off by 7 kJ/mol on average (8%) in 27 cases with no transition metal, which passed, and by 20 (24%) in 14 with one, which missed. Its 16 rates of abstraction are off threefold on average, which passed. Its 12 other rates are off twentyfold, and their changes between like cases by 106%, which missed. The worst are its only two of transition metals: Ti(NMe2)4 with NH3 is ten million times too slow, for no known reason, and Fe(CO)4 with H2, which changes spin, 20,000 times too fast. Its 20 activation energies are off by 7 kJ/mol (42%), which missed. In that order CCSD(T), which lacks that Ti case, is off by 6%, 16%, elevenfold, eightfold and 21%. Four more cases have no calculated rate. Nearly all the rates are of silanes and germanes, and none is of Mo, W, Ru, Rh or Ir, nor of an exchange between centres, a silylation, an addition to an oxo or a transfer of O.", "In 47 random cases with a rate, most of them small, a separate search from other random starts gave one over ten times higher in 1 (2%), by 300,000 times, and over ten times lower in 2.", "DFT refines only the potential's lowest saddle for a stage, unless that fails. "], "molecules": {"W(CH3)6": {"spin": "singlet", "reacting_bonds": ["W–C 2.13 Å, order 1.09"], "charges_e": ["W +0.64"], "dipole_D": 1.19, "symmetry_number": 3}, "HI": {"spin": "singlet", "reacting_bonds": ["H–I 1.61 Å, order 0.99"], "dipole_D": 0.51, "symmetry_number": 1}, "W(CH3)5I": {"spin": "singlet", "reacting_bonds": ["W–I 2.66 Å, order 1.07"], "charges_e": ["W +0.59"], "dipole_D": 2.06, "symmetry_number": 1}, "CH4": {"spin": "singlet", "reacting_bonds": ["H–C 1.10 Å, order 1.00"], "dipole_D": 0.0, "symmetry_number": 12}}, "reaction_enthalpy_at_298_K_kJ_mol": {"ωB97M-V": -137.1, "PW6B95-D3(BJ)": -150.9, "PBE0-D3(BJ)": -146.3, "r²SCAN-D4": -143.8, "CCSD(T)": -147.8, "range": "13.8 kJ/mol, 10% of their mean size", "signs": "agree"}, "of_which_zero_point_kJ_mol": 12.8, "reaction_entropy_at_298_K_J_mol_K": -5.5, "ωB97M-V_reaction_free_energy_at_1_bar_kJ_mol": {"100 °C": -134.8, "200 °C": -133.7, "300 °C": -132.2, "400 °C": -130.5}, "paths": [{"whole_spin": "singlet", "tries": 128, "path": "The lowest found. A lower one may exist.", "stages": [{"imaginary_mode_cm-1": "125i", "enthalpy_over_the_free_reactants_at_298_K_kJ_mol": {"ωB97M-V": 35.4, "PW6B95-D3(BJ)": 27.4, "PBE0-D3(BJ)": 30.5, "r²SCAN-D4": 32.5, "range": "8.0 kJ/mol, 25% of their mean size", "signs": "agree"}, "of_which_zero_point_kJ_mol": 10.8, "entropy_at_298_K_J_mol_K": -170.4, "parting": ["W–C 2.27 Å, order 0.92", "H–I 1.67 Å, order 0.76"], "forming": ["W–I 3.31 Å, order 0.37", "H–C 1.83 Å, order 0.11"], "charge_on_the_first_reactants_atoms_e": -0.07, "structure_Å": "W 0.00 0.00 0.00; C 0.61 -2.08 -0.37; H 0.62 -2.14 -1.48; H 1.60 -2.37 -0.01; H -0.12 -2.82 -0.02; C -0.71 1.35 1.49; H -1.73 1.63 1.15; H -0.08 2.25 1.39; H -0.77 1.07 2.54; C 1.42 -0.31 1.75; H 1.94 0.65 1.65; H 2.16 -1.12 1.63; H 1.06 -0.33 2.79; C 1.96 0.16 -0.88; H 2.33 1.19 -0.72; H 2.70 -0.55 -0.50; H 1.85 0.01 -1.97; C -1.69 -0.78 -1.04; H -2.52 -0.09 -0.82; H -1.46 -0.70 -2.11; H -2.02 -1.80 -0.82; C -0.19 1.65 -1.36; H 0.00 1.37 -2.41; H 0.46 2.49 -1.10; H -1.24 1.99 -1.28; I -1.72 -1.77 2.20; H -0.16 -1.23 1.91"}]}], "rates": {"°C": [100, 200, 300, 400], "log10_rate_constant_cm3_per_molecule_and_s": {"ωB97M-V": [-20.3, -19.0, -18.2, -17.6], "PW6B95-D3(BJ)": [-19.1, -18.1, -17.4, -16.9], "PBE0-D3(BJ)": [-19.6, -18.5, -17.7, -17.2], "r²SCAN-D4": [-19.8, -18.7, -17.9, -17.3], "range": [1.2, 0.9, 0.8, 0.7]}, "ωB97M-V_log10_chance_per_collision": [-10.6, -9.4, -8.6, -8.1], "ωB97M-V_limited_at_300_°C_by": "a saddle", "ωB97M-V_tunnelling_factor_at_the_highest_saddle": [1.0, 1.0, 1.0, 1.0]}, "run_times": ["search over shapes, conformers and spins, with the learned potential OrbMol-v2 (25 atoms): 59 s on 16 vCPUs (Intel Xeon).", "ωB97X-D3(BJ) relaxations and vibrations, and single points in four functionals, in PySCF, 2 runs (22 to 25 atoms): 1,721 to 2,325 s each on 8 vCPUs (AMD EPYC).", "search over shapes, conformers and spins, with the learned potential OrbMol-v2, 3 runs (2 to 22 atoms): 7 to 103 s each on 4 vCPUs (AMD EPYC, Intel Xeon).", "ωB97X-D3(BJ) relaxations and vibrations, and single points in four functionals, in PySCF, 2 runs (2 to 5 atoms): 11 to 15 s each on 4 vCPUs (AMD EPYC).", "search for a reaction's path, with the learned potential OrbMol-v2, 2 runs (27 atoms): 1,175 to 1,248 s each on 16 vCPUs (AMD EPYC).", "ωB97X-D3(BJ) saddle search and vibrations, and single points in four functionals, in PySCF (27 atoms): 2,636 s on 8 vCPUs (Intel Xeon).", "CCSD(T) in a triple-zeta basis, and MP2 in that and a quadruple-zeta one, in PySCF, 2 runs (22 to 25 atoms): 7,161 to 9,038 s each on 32 vCPUs (Intel Xeon).", "CCSD(T) in a triple-zeta basis, and MP2 in that and a quadruple-zeta one, in PySCF, 2 runs (2 to 5 atoms): 5 to 7 s each on 4 vCPUs (AMD EPYC)."]}